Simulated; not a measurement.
{"title": "Ordered monolayers of R–C≡CH (R = dodecyl) on bare Au(111)", "method": "Plane-wave PAW DFT in VASP 6.6.1, at 0 K with no vibrations. rev-vdW-DF2 relaxed the structures, and r²SCAN+rVV10, optB88-vdW and BEEF-vdW are single points on those. The three vdW-DFs use VASP's recommended PAW datasets at 500 eV, and r²SCAN+rVV10 harder ones at 600 eV. The single points have real-space projectors, a dipole correction and on a metal a finer mesh of k-points than the relaxations. Smearing is Gaussian, of 0.15 eV on a metal and otherwise 0.03, and energies are extrapolated to none. At each density, rigid molecules with extended chains were packed from random starts, the learned potential PET-MAD-S with D3 relaxed and varied the best of those, and DFT relaxed the lowest few. The free molecule is the lowest of up to four conformers, with its chain extended.", "known_errors": "This kind of calculation missed our marks against measured monolayers, each of which was compared at its measured density, or else at the one with the lowest energy per molecule. For 33 layers the change of work function was off by 0.5 to 0.6 eV (69 to 87%, by the functional), mostly too negative, which is about as poor as guessing one value. Only 8 of those were measured from a clean face, and there rev-vdW-DF2 was off by 0.4 eV (56%). The tilts of 22 were off by 23° (109%), mostly too large. The thicknesses of 13 were off by 18%, and the densities of 18 by 19%, both mostly too small. The energies are unchecked. A second, harder search of 55 random layers found a packing over 0.1 eV lower for 3 of them, by up to 0.3 eV (16%). It moved their changes of work function, which depend strongly on the packing, by about 0.14 eV (12%) on average, and by up to 1.6 eV. Finer k-points moved 16 layers' energies by at most 0.02 eV (0.3% on average). The layer is a perfect crystal with at most three molecules in its cell, on a flat face. So small a cell can space the heads unevenly, which overstates a layer's crowding. A real layer has disordered chains, domains and pinholes, and may rebuild the face, as thiolates do on Cu, Ag and Au by binding adatoms. The search started from the stated form of the head, with acidic protons free to move, so another form may be lower. No barrier to forming the layer, or to its falling apart, was calculated. The energies leave out the entropy that a gas loses on binding, and any solvent, so they don't by themselves say which density forms. ", "face": {"name": "bare Au(111)", "made": "The slab was cut from the bulk crystal, with 4 atomic layers. The lowest 2 are held at the bulk's places. It keeps the lattice constants of r²SCAN+rVV10, and was relaxed again in each layer's own cell.", "caveat": "The slab lacks the real face's herringbone reconstruction."}, "molecule": {"formula": "C₁₄H₂₆", "smiles": "C#CCCCCCCCCCCCC", "R": "dodecyl"}, "equation": "R–C≡CH → RCC* + ½ H₂", "notation": "* marks what is on the face, and a negative energy is downhill from the clean face and the gas. A tilt is from the face's normal, and the thickness runs from the clean face's highest atom to each molecule's highest, both other than H, and is averaged over the cell's molecules. The change of work function is that of the vacuum level over the face, against that under the slab.", "layers": [{"molecules_per_nm²": 5.49, "area_per_molecule_Å²": 18.2, "molecules_in_the_cell": 2, "k_points": "6×9", "energy_of_the_equation_per_molecule_eV": {"rev-vdW-DF2": -0.76, "r²SCAN+rVV10": -0.85, "optB88-vdW": -1.1, "BEEF-vdW": -0.07}, "energy_per_area_in_rev-vdW-DF2_eV_per_nm²": -4.2, "change_of_work_function_eV": {"rev-vdW-DF2": -2.26, "r²SCAN+rVV10": -2.23, "optB88-vdW": -2.21, "BEEF-vdW": -2.05}, "work_function_of_the_clean_slab_eV": {"rev-vdW-DF2": 5.47, "r²SCAN+rVV10": 5.28, "optB88-vdW": 5.49, "BEEF-vdW": 5.37}, "tilt_of_each_tail_degrees": [16, 19], "thickness_Å": 17.0, "gauche_bonds_within_the_cell's_tails": 0, "each_molecule's_bonds_to_the_face_Å": ["C–Au 2.04, C–Au 2.52", "C–Au 2.16, C–Au 2.19, C–Au 2.32"], "packings_relaxed_with_the_potential": 80, "DFT's_other_packings_above_it_eV_per_molecule": [0.04, 0.08]}, {"molecules_per_nm²": 4.58, "area_per_molecule_Å²": 21.8, "molecules_in_the_cell": 1, "k_points": "9×9", "energy_of_the_equation_per_molecule_eV": {"rev-vdW-DF2": -0.74, "r²SCAN+rVV10": -0.83, "optB88-vdW": -1.09, "BEEF-vdW": -0.01}, "energy_per_area_in_rev-vdW-DF2_eV_per_nm²": -3.4, "change_of_work_function_eV": {"rev-vdW-DF2": -2.21, "r²SCAN+rVV10": -2.18, "optB88-vdW": -2.16, "BEEF-vdW": -2.03}, "work_function_of_the_clean_slab_eV": {"rev-vdW-DF2": 5.44, "r²SCAN+rVV10": 5.25, "optB88-vdW": 5.46, "BEEF-vdW": 5.34}, "tilt_of_each_tail_degrees": [40], "thickness_Å": 14.2, "gauche_bonds_within_the_cell's_tails": 0, "each_molecule's_bonds_to_the_face_Å": ["C–Au 2.12, C–Au 2.27, C–Au 2.45"], "packings_relaxed_with_the_potential": 56, "DFT's_other_packings_above_it_eV_per_molecule": [0.02, 0.02]}, {"molecules_per_nm²": 3.92, "area_per_molecule_Å²": 25.5, "molecules_in_the_cell": 2, "k_points": "4×9", "energy_of_the_equation_per_molecule_eV": {"rev-vdW-DF2": -0.74, "r²SCAN+rVV10": -0.85, "optB88-vdW": -1.06, "BEEF-vdW": 0.02}, "energy_per_area_in_rev-vdW-DF2_eV_per_nm²": -2.9, "change_of_work_function_eV": {"rev-vdW-DF2": -1.93, "r²SCAN+rVV10": -1.91, "optB88-vdW": -1.91, "BEEF-vdW": -1.76}, "work_function_of_the_clean_slab_eV": {"rev-vdW-DF2": 5.49, "r²SCAN+rVV10": 5.3, "optB88-vdW": 5.51, "BEEF-vdW": 5.39}, "tilt_of_each_tail_degrees": [49, 49], "thickness_Å": 12.5, "gauche_bonds_within_the_cell's_tails": 0, "each_molecule's_bonds_to_the_face_Å": ["C–Au 2.10, C–Au 2.29, C–Au 2.46", "C–Au 2.10, C–Au 2.26, C–Au 2.42"], "packings_relaxed_with_the_potential": 80, "DFT's_other_packings_above_it_eV_per_molecule": [0.0, 0.02]}], "between_the_densities": {"molecules_per_nm²_with_the_lowest_energy_per_molecule": {"rev-vdW-DF2": 5.49, "r²SCAN+rVV10": 3.92, "optB88-vdW": 5.49, "BEEF-vdW": 5.49}, "one_density_is_within_0.05_eV_of_the_lowest_in_every_method": true, "energy_of_each_added_molecule_eV": {"from 3.92 to 4.58 per nm²": {"rev-vdW-DF2": -0.8, "r²SCAN+rVV10": -0.7, "optB88-vdW": -1.2, "BEEF-vdW": -0.2}, "from 4.58 to 5.49 per nm²": {"rev-vdW-DF2": -0.9, "r²SCAN+rVV10": -0.9, "optB88-vdW": -1.1, "BEEF-vdW": -0.4}}, "note": "An added molecule's energy is a small difference between two layers, which magnifies their errors several times."}, "structure_of_one_layer": {"molecules_per_nm²": 4.58, "cell_Å": [[-0.0, 5.022, 0.0], [-4.349, -2.511, 0.0], [0.0, 0.0, 42.0]], "atoms_Å": ["Au -2.90 1.67 1.00 held", "Au -1.45 0.84 3.37 held", "Au -0.00 -0.01 5.73", "Au -2.96 1.66 8.07", "Au -1.45 -0.84 1.00 held", "Au 0.00 3.35 3.37 held", "Au -2.92 -0.03 5.76", "Au -1.45 -0.97 8.26", "Au 0.00 1.67 1.00 held", "Au -2.90 -1.67 3.37 held", "Au -1.44 2.53 5.78", "Au 0.06 1.65 8.19", "C -1.37 0.64 9.63", "C -1.74 1.18 10.69", "C -2.18 1.89 11.88", "C -1.13 2.88 12.44", "C -1.62 3.51 13.74", "C -0.62 4.48 14.37", "C -1.12 5.08 15.69", "C -0.14 6.05 16.34", "C -0.65 6.62 17.66", "C 0.33 7.60 18.32", "C -0.18 8.15 19.65", "C 0.78 9.11 20.33", "C 0.27 9.63 21.68", "C 1.25 10.59 22.36", "H -3.11 2.45 11.64", "H -2.45 1.17 12.67", "H -0.18 2.34 12.60", "H -0.93 3.65 11.67", "H -2.58 4.03 13.56", "H -1.85 2.71 14.47", "H 0.34 3.96 14.55", "H -0.40 5.30 13.66", "H -2.09 5.59 15.52", "H -1.35 4.26 16.40", "H 0.83 5.54 16.50", "H 0.07 6.88 15.63", "H -0.86 5.79 18.36", "H -1.62 7.13 17.49", "H 0.54 8.44 17.63", "H 1.30 7.09 18.48", "H -0.40 7.30 20.33", "H -1.16 8.66 19.49", "H 1.76 8.61 20.48", "H 0.99 9.97 19.66", "H 0.06 8.78 22.34", "H -0.70 10.14 21.52", "H 2.21 10.09 22.56", "H 1.46 11.46 21.72", "H 0.85 10.96 23.32"]}, "run_times": ["rev-vdW-DF2 relaxation of a molecule in VASP, with the learned potential PET-MAD-S choosing the steps (40 atoms): 304 s on 32 vCPUs (Intel Xeon).", "single points of a molecule in VASP, in rev-vdW-DF2, optB88-vdW, BEEF-vdW (40 atoms): 408 s on 32 vCPUs (AMD EPYC).", "single points of a molecule in VASP, in r²SCAN+rVV10 (40 atoms): 608 s on 32 vCPUs (AMD EPYC).", "rev-vdW-DF2 relaxation of a molecule in VASP, with the learned potential PET-MAD-S choosing the steps (2 atoms): 160 s on 8 vCPUs (AMD EPYC).", "single points of a molecule in VASP, in rev-vdW-DF2, optB88-vdW, BEEF-vdW (2 atoms): 206 s on 8 vCPUs (AMD EPYC).", "single points of a molecule in VASP, in r²SCAN+rVV10 (2 atoms): 183 s on 8 vCPUs (AMD EPYC).", "search over packings with the learned potential PET-MAD-S and D3, 2 runs (98 to 106 atoms): 389 to 534 s each on 32 vCPUs (AMD EPYC).", "rev-vdW-DF2 relaxation in VASP, with the learned potential PET-MAD-S choosing the steps, 10 runs (51 to 106 atoms): 725 to 7,112 s each on 32 vCPUs (AMD EPYC, Intel Xeon).", "rev-vdW-DF2 relaxation in VASP, with the learned potential PET-MAD-S choosing the steps, 6 runs (12 to 28 atoms): 585 to 1,028 s each on 16 vCPUs (AMD EPYC).", "single points in VASP, in rev-vdW-DF2, optB88-vdW, BEEF-vdW, 3 runs (51 to 106 atoms): 1,003 to 2,455 s each on 32 vCPUs (AMD EPYC).", "single points in VASP, in r²SCAN+rVV10, 6 runs (12 to 106 atoms): 1,456 to 4,895 s each on 32 vCPUs (AMD EPYC, Intel Xeon).", "single points in VASP, in rev-vdW-DF2, with spin, 3 runs (51 to 106 atoms): 546 to 1,062 s each on 32 vCPUs (AMD EPYC).", "single points in VASP, in rev-vdW-DF2, optB88-vdW, BEEF-vdW, 3 runs (12 to 28 atoms): 998 to 2,439 s each on 16 vCPUs (AMD EPYC, Intel Xeon).", "search over packings with the learned potential PET-MAD-S and D3 (51 atoms): 135 s on 16 vCPUs (AMD EPYC)."]}